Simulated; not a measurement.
{"material": "F-43m CdS(110) on R-3m RbTmO₂(0001)", "family": "junctions of semiconductors and insulators", "design": {"substrate": "RbTmO2", "film": "CdS F-43m", "fit": 1}, "method": "One abrupt interface between two stoichiometric slabs in vacuum, at 0 K, with the film strained to the substrate. Indices are on the axes of each space group's standard setting. Each crystal was relaxed beforehand in r²SCAN+rVV10 in VASP. The learned potential PET-MAD ranked its faces and endings, and with D3 chose the arrangement, and but for magnetic metals and some other magnets set the film's thinning and inner displacements and each slab's far face, which DFT holds as they are. r²SCAN+rVV10 in our DFT code (PAW, 480 eV, dipole correction) relaxed up to 6 Å on each side of the interface, and the same atoms of each slab alone, for up to three pairs of endings. The values are those of the pair with the highest work of separation less the cost of its two cuts, which is the potential's less what the bare slabs gain in DFT. Band edges are those of the unstrained bulk crystals in HSE06, plus any spin–orbit shift from r²SCAN in VASP, lined up by the atoms' potentials in each slab's middle, and followed to the interface along any field there.", "check_against_measurements": {"summary": "The valence offsets were compared with published measurements on 103 pairs, whatever face was measured, and the conduction offsets on 40, many of them derived from measured gaps. They were 0.91 and 0.93 eV off (root mean square). Half of the valence offsets were within 0.38 eV, but 19 missed by over 1 eV, and the worst by 3.9 eV. Sorted afterwards, those with a face that is said to be made neutral by a partly filled plane, or with a warning of a field, did no better than predicting no change, and those with a gap of over 6 eV were about 1.2 eV off. The work and the dipole are unchecked. About a fifth of the library was added after this comparison: most of its magnets, ordered alloys and semimetals, every crystal of over 24 atoms, and those with Pr, Nd or a noble gas.", "properties": {"valence offset": {"bar": "missed, with a mean error in a change of 0.92 eV, against a bar of 0.35 and 1.76 for predicting no change", "least_change_taken_as_resolved": "0.95 eV"}, "conduction offset": {"bar": "missed, with a mean error in a change of 0.70 eV, against a bar of 0.35 and 1.42 for predicting no change", "least_change_taken_as_resolved": "0.95 eV"}}}, "known_limit": "Where our DFT code holds a lanthanide's 4f shell in the core, it uses pslibrary's PAW files with an added f projector. That projector was set by agreement with VASP, so a repeat in VASP isn't wholly independent. Our DFT code often warns that a k-mesh, which is shifted off Γ, lacks the crystal's symmetry. For 107 bulk crystals with that warning, the HSE06 gaps were within 0.1 eV of VASP's. Its effect on the slabs is untested.", "warnings": ["The 4f electrons of Tm are held in the core, as for a trivalent atom, by pslibrary's PAW files with an added f projector that was set by agreement with VASP.", "Nothing tests how far the two crystals would react in time, or whether this interface could be grown. Other faces, endings or oxygen contents can give very different values."], "caution": "Some of these results are doubtful; see the notes after them.", "substrate": {"formula": "RbTmO2", "space_group": "R-3m", "lattice_lengths_A": [3.403, 3.403, 19.381], "face": "(0001)", "cells_in_the_ending": 2, "outer_planes_before_relaxing": "Rb, O₂ at 2.1 Å", "on_the_relaxed_bare_face": "each element's outermost atom lies at a depth of 0.0 Å for Rb, 1.8 Å for O and 2.9 Å for Tm", "hse06_gap_eV": 5.12, "r2scan_rvv10_gap_without_spin_orbit_coupling_eV": 4.12, "spin_orbit_coupling_included": true, "bare_ionisation_energy_eV": 2.27, "bare_electron_affinity_eV": -2.85}, "film": {"formula": "CdS", "space_group": "F-43m", "lattice_lengths_A": [5.862, 5.862, 5.862], "face": "(110)", "cells_in_the_ending": 1, "outer_planes_before_relaxing": "CdS, CdS at 2.1 Å", "on_the_relaxed_bare_face": "each element's outermost atom lies at a depth of 0.0 Å for S and 0.6 Å for Cd", "note": "The lattice lengths are the unstrained crystal's, and the bare levels the strained film's.", "hse06_gap_eV": 2.11, "r2scan_rvv10_gap_without_spin_orbit_coupling_eV": 1.5, "spin_orbit_coupling_included": true, "bare_ionisation_energy_eV": 6.67, "bare_electron_affinity_eV": 4.56}, "fit": "4 cells of CdS(110) on 10 of RbTmO₂(0001), with [001] along [1-100], in 100.3 Å² and 208 atoms; the film is strained by +2.6% and +0.6% in the plane and −1.5% along its normal", "values": {"valence_offset_eV": -1.51, "conduction_offset_eV": -4.52, "work_of_separation_J_per_m2": 0.29, "shortest_distance_across_A": 3.44, "interface_dipole_eV": 2.89, "alignment": "staggered (type II), with the lower conduction edge in CdS and the higher valence edge in RbTmO₂"}, "standard_errors": {"valence_offset_eV": 0.2, "conduction_offset_eV": 0.2, "interface_dipole_eV": 0.2}, "definitions": {"valence_offset_eV": "The film's valence edge less the substrate's.", "conduction_offset_eV": "The film's conduction edge less the substrate's.", "work_of_separation_J_per_m2": "The energy to part the interface into two relaxed slabs, with the film still strained.", "shortest_distance_across_A": "The shortest distance between an atom of the substrate and one of the film.", "interface_dipole_eV": "How far joining raises the film's levels against the substrate's, from where a common vacuum level puts them.", "standard_errors": "Rough allowances for tied endings, a field in a slab, charge in r²SCAN's bands or a semimetal's gap on the k-mesh. They aren't statistical, and leave out the method's own error."}, "search": ["the learned potential PET-MAD, with D3's dispersion, relaxed 32 placings, and has a work of separation of 0.57 J/m² for this one", "RbTmO₂(0001) is made neutral by a partly filled outer plane, and ends, before relaxing and in 2 cells of its face, in Rb, O₂ at 2.1 Å", "CdS ends, before relaxing and in one cell of its face, in CdS, CdS at 2.1 Å", "the potential has no spin, and was given Y in place of Tm"], "other_endings": [], "bonding": "shortest distance across 3.44 Å (S–Rb, the film's atom first); contacts within 1.17 times their covalent radii and 0.7 Å of both atoms' shortest: S–Rb 5.0 per nm² at 3.44–3.72 Å", "structure": {"cell_A": [[-5.105, -2.947, 0.0], [8.508, -14.737, 0.0], [0.0, 0.0, 56.0]], "symbols": "Rb O O Tm Tm O O Rb Rb O O Tm Tm O O Rb Rb O O Tm Tm O O Rb Rb O O Tm Tm O O Rb Rb O O Tm Tm O O Rb Rb O O Tm Tm O O Rb Rb O O Tm Tm O O Rb Rb O O Tm Tm O O Rb Rb O O Tm Tm O O Rb Rb O O Tm Tm O O Rb Rb O O Tm Tm O O Rb Rb O O Tm Tm O O Rb Rb O O Tm Tm O O Rb Rb O O Tm Tm O O Rb Rb O O Tm Tm O O Rb Cd S Cd S Cd S Cd S Cd S Cd S Cd S Cd S Cd S Cd S Cd S Cd S Cd S Cd S Cd S Cd S Cd S Cd S Cd S Cd S Cd S Cd S Cd S Cd S Cd S Cd S Cd S Cd S Cd S Cd S Cd S Cd S Cd S Cd S Cd S Cd S Cd S Cd S Cd S Cd S Cd S Cd S Cd S Cd S", "substrate_atoms": 120, "positions_from_the_learned_potential_A": [[3.28, -11.86, 6.57], [1.74, -12.74, 8.52], [3.34, -9.86, 8.42], [5.11, -10.8, 9.53], [1.69, -10.81, 9.68], [3.43, -11.77, 10.82], [5.07, -8.86, 10.77], [3.4, -9.82, 12.88], [1.7, -12.77, 12.88], [1.7, -10.81, 14.98], [5.1, -10.81, 14.98], [0.0, -11.79, 16.11], [3.4, -11.79, 16.11], [3.4, -9.82, 17.23], [1.7, -12.77, 17.23], [5.1, -10.81, 19.34], [1.7, -10.81, 19.34], [3.38, -11.8, 21.33], [0.03, -11.77, 21.38], [1.7, -12.78, 22.66], [3.41, -9.82, 22.51], [5.07, -10.83, 23.64], [1.76, -10.77, 23.74], [3.57, -11.69, 25.68], [1.58, -8.92, 6.57], [0.04, -9.8, 8.52], [1.64, -6.91, 8.42], [3.41, -7.85, 9.53], [-0.01, -7.86, 9.68], [1.72, -8.83, 10.82], [3.37, -5.91, 10.77], [1.7, -6.88, 12.88], [0.0, -9.82, 12.88], [-0.0, -7.86, 14.98], [3.4, -7.86, 14.98], [-1.7, -8.84, 16.11], [1.7, -8.84, 16.11], [1.7, -6.88, 17.23], [0.0, -9.82, 17.23], [3.4, -7.86, 19.34], [0.0, -7.86, 19.34], [1.68, -8.86, 21.33], [-1.68, -8.83, 21.38], [-0.01, -9.84, 22.65], [1.7, -6.88, 22.51], [3.35, -7.88, 23.64], [0.04, -7.83, 23.72], [1.79, -8.78, 25.66], [-0.13, -5.97, 6.57], [-1.66, -6.85, 8.52], [-0.06, -3.96, 8.42], [1.71, -4.91, 9.53], [-1.71, -4.92, 9.68], [0.02, -5.88, 10.82], [1.66, -2.97, 10.77], [0.0, -3.93, 12.88], [-1.7, -6.88, 12.88], [-1.7, -4.91, 14.98], [1.7, -4.91, 14.98], [-3.4, -5.89, 16.11], [0.0, -5.89, 16.11], [0.0, -3.93, 17.23], [-1.7, -6.88, 17.23], [1.7, -4.91, 19.34], [-1.7, -4.91, 19.34], [-0.03, -5.91, 21.33], [-3.38, -5.88, 21.38], [-1.73, -6.89, 22.64], [-0.0, -3.93, 22.51], [1.65, -4.94, 23.64], [-1.66, -4.88, 23.72], [0.06, -5.86, 25.64], [-1.83, -3.02, 6.57], [-3.36, -3.9, 8.52], [6.74, -15.75, 8.42], [0.0, -1.96, 9.53], [5.09, -16.71, 9.68], [-1.68, -2.93, 10.82], [8.47, -14.76, 10.77], [-1.7, -0.98, 12.88], [-3.4, -3.93, 12.88], [-3.4, -1.96, 14.98], [-0.0, -1.96, 14.98], [-5.1, -2.95, 16.11], [-1.7, -2.95, 16.11], [-1.7, -0.98, 17.23], [-3.4, -3.93, 17.23], [0.0, -1.96, 19.34], [-3.4, -1.96, 19.34], [-1.73, -2.96, 21.33], [3.43, -17.66, 21.38], [-3.42, -3.94, 22.65], [6.81, -15.71, 22.51], [-0.05, -1.99, 23.64], [5.16, -16.66, 23.74], [-1.6, -2.89, 25.66], [4.98, -14.81, 6.57], [3.44, -15.69, 8.52], [5.04, -12.81, 8.42], [6.81, -13.75, 9.53], [3.39, -13.76, 9.68], [5.13, -14.72, 10.82], [6.77, -11.81, 10.77], [5.1, -12.77, 12.88], [3.4, -15.72, 12.88], [3.4, -13.75, 14.98], [6.81, -13.75, 14.98], [1.7, -14.74, 16.11], [5.1, -14.74, 16.11], [5.1, -12.77, 17.23], [3.4, -15.72, 17.23], [6.81, -13.75, 19.34], [3.4, -13.75, 19.34], [5.08, -14.75, 21.33], [1.74, -14.71, 21.39], [3.4, -15.72, 22.66], [5.12, -12.77, 22.51], [6.77, -13.78, 23.64], [3.47, -13.71, 23.74], [5.28, -14.64, 25.69], [3.18, -6.49, 48.81], [3.3, -8.88, 49.43], [2.04, -9.6, 47.38], [-0.24, -8.46, 47.23], [3.52, -6.28, 45.19], [3.36, -8.83, 45.27], [2.07, -9.58, 43.2], [-0.22, -8.45, 43.2], [3.56, -6.26, 41.16], [3.39, -8.81, 41.16], [2.07, -9.58, 39.12], [-0.22, -8.45, 39.12], [3.56, -6.26, 37.08], [3.39, -8.81, 37.08], [2.07, -9.58, 35.04], [-0.22, -8.45, 35.04], [3.51, -6.29, 33.11], [3.36, -8.84, 32.93], [1.99, -9.64, 30.94], [-0.27, -8.49, 30.99], [3.14, -6.55, 29.51], [3.26, -8.93, 28.82], [5.31, -10.17, 48.81], [5.42, -12.56, 49.43], [4.17, -13.28, 47.38], [1.88, -12.15, 47.23], [5.65, -9.97, 45.19], [5.49, -12.52, 45.27], [4.2, -13.26, 43.2], [1.9, -12.13, 43.2], [5.69, -9.94, 41.16], [5.52, -12.5, 41.16], [4.2, -13.26, 39.12], [1.9, -12.13, 39.12], [5.69, -9.94, 37.08], [5.52, -12.5, 37.08], [4.2, -13.26, 35.04], [1.9, -12.13, 35.04], [5.64, -9.98, 33.12], [5.47, -12.53, 32.92], [4.11, -13.33, 30.93], [1.84, -12.18, 30.98], [5.23, -10.25, 29.54], [5.35, -12.62, 28.78], [7.43, -13.86, 48.81], [-0.96, -1.51, 49.43], [-2.21, -2.23, 47.38], [4.01, -15.83, 47.23], [7.78, -13.65, 45.19], [-0.89, -1.47, 45.27], [-2.18, -2.21, 43.2], [4.03, -15.81, 43.2], [7.81, -13.63, 41.16], [-0.86, -1.45, 41.16], [-2.18, -2.21, 39.12], [4.03, -15.81, 39.12], [7.81, -13.63, 37.08], [-0.86, -1.45, 37.08], [-2.18, -2.21, 35.04], [4.03, -15.81, 35.04], [7.76, -13.66, 33.12], [-0.9, -1.47, 32.93], [-2.27, -2.27, 30.94], [3.96, -15.87, 30.99], [7.34, -13.91, 29.53], [-1.01, -1.54, 28.82], [1.05, -2.81, 48.81], [1.17, -5.2, 49.43], [-0.09, -5.91, 47.38], [-2.37, -4.78, 47.23], [1.4, -2.6, 45.19], [1.23, -5.15, 45.27], [-0.06, -5.89, 43.2], [-2.35, -4.76, 43.2], [1.43, -2.58, 41.16], [1.27, -5.13, 41.16], [-0.06, -5.89, 39.12], [-2.35, -4.76, 39.12], [1.43, -2.58, 37.08], [1.27, -5.13, 37.08], [-0.06, -5.89, 35.04], [-2.35, -4.76, 35.04], [1.38, -2.61, 33.11], [1.23, -5.15, 32.94], [-0.13, -5.95, 30.94], [-2.4, -4.8, 30.99], [0.99, -2.83, 29.51], [1.15, -5.22, 28.85]], "relaxed_positions_A": [[3.28, -11.86, 6.57], [1.74, -12.74, 8.52], [3.34, -9.86, 8.42], [5.11, -10.8, 9.53], [1.69, -10.81, 9.68], [3.43, -11.77, 10.82], [5.07, -8.86, 10.77], [3.4, -9.82, 12.88], [1.7, -12.77, 12.88], [1.7, -10.81, 14.98], [5.1, -10.81, 14.98], [0.0, -11.79, 16.11], [3.4, -11.79, 16.11], [3.4, -9.82, 17.23], [1.7, -12.77, 17.23], [5.1, -10.81, 19.34], [1.7, -10.81, 19.34], [3.39, -11.8, 21.41], [0.03, -11.77, 21.45], [1.7, -12.78, 22.65], [3.42, -9.82, 22.51], [5.07, -10.83, 23.6], [1.76, -10.77, 23.7], [3.55, -11.7, 25.6], [1.58, -8.92, 6.57], [0.04, -9.8, 8.52], [1.64, -6.91, 8.42], [3.41, -7.85, 9.53], [-0.01, -7.86, 9.68], [1.72, -8.83, 10.82], [3.37, -5.91, 10.77], [1.7, -6.88, 12.88], [0.0, -9.82, 12.88], [0.0, -7.86, 14.98], [3.4, -7.86, 14.98], [-1.7, -8.84, 16.11], [1.7, -8.84, 16.11], [1.7, -6.88, 17.23], [0.0, -9.82, 17.23], [3.4, -7.86, 19.34], [0.0, -7.86, 19.34], [1.68, -8.86, 21.4], [-1.67, -8.83, 21.45], [-0.01, -9.83, 22.63], [1.71, -6.87, 22.5], [3.36, -7.88, 23.6], [0.05, -7.83, 23.68], [1.8, -8.78, 25.57], [-0.13, -5.97, 6.57], [-1.66, -6.85, 8.52], [-0.06, -3.96, 8.42], [1.71, -4.91, 9.53], [-1.71, -4.92, 9.68], [0.02, -5.88, 10.82], [1.66, -2.97, 10.77], [0.0, -3.93, 12.88], [-1.7, -6.88, 12.88], [-1.7, -4.91, 14.98], [1.7, -4.91, 14.98], [-3.4, -5.89, 16.11], [0.0, -5.89, 16.11], [0.0, -3.93, 17.23], [-1.7, -6.88, 17.23], [1.7, -4.91, 19.34], [-1.7, -4.91, 19.34], [-0.02, -5.91, 21.4], [-3.38, -5.88, 21.45], [-1.72, -6.89, 22.62], [0.01, -3.92, 22.5], [1.65, -4.94, 23.6], [-1.65, -4.88, 23.68], [0.07, -5.85, 25.56], [-1.83, -3.02, 6.57], [-3.36, -3.9, 8.52], [6.74, -15.75, 8.42], [0.0, -1.96, 9.53], [5.09, -16.71, 9.68], [-1.68, -2.93, 10.82], [8.47, -14.76, 10.77], [-1.7, -0.98, 12.88], [-3.4, -3.93, 12.88], [-3.4, -1.96, 14.98], [0.0, -1.96, 14.98], [-5.1, -2.95, 16.11], [-1.7, -2.95, 16.11], [-1.7, -0.98, 17.23], [-3.4, -3.93, 17.23], [0.0, -1.96, 19.34], [-3.4, -1.96, 19.34], [-1.73, -2.96, 21.4], [3.43, -17.66, 21.46], [-3.42, -3.94, 22.63], [6.82, -15.71, 22.51], [-0.04, -1.99, 23.6], [5.17, -16.67, 23.7], [-1.6, -2.9, 25.57], [4.98, -14.81, 6.57], [3.44, -15.69, 8.52], [5.04, -12.81, 8.42], [6.81, -13.75, 9.53], [3.39, -13.76, 9.68], [5.13, -14.72, 10.82], [6.77, -11.81, 10.77], [5.1, -12.77, 12.88], [3.4, -15.72, 12.88], [3.4, -13.75, 14.98], [6.81, -13.75, 14.98], [1.7, -14.74, 16.11], [5.1, -14.74, 16.11], [5.1, -12.77, 17.23], [3.4, -15.72, 17.23], [6.81, -13.75, 19.34], [3.4, -13.75, 19.34], [5.08, -14.75, 21.41], [1.74, -14.72, 21.46], [3.4, -15.72, 22.65], [5.12, -12.76, 22.51], [6.77, -13.78, 23.61], [3.47, -13.72, 23.71], [5.26, -14.65, 25.6], [3.15, -6.52, 48.79], [3.27, -8.91, 49.4], [2.01, -9.62, 47.35], [-0.27, -8.49, 47.21], [3.5, -6.31, 45.16], [3.33, -8.86, 45.24], [2.04, -9.6, 43.18], [-0.25, -8.47, 43.18], [3.53, -6.29, 41.14], [3.36, -8.84, 41.14], [2.04, -9.6, 39.1], [-0.25, -8.47, 39.09], [3.53, -6.29, 37.05], [3.36, -8.84, 37.05], [2.04, -9.6, 35.01], [-0.25, -8.47, 35.01], [3.5, -6.31, 33.04], [3.33, -8.86, 32.92], [2.0, -9.64, 30.88], [-0.29, -8.5, 30.94], [3.14, -6.54, 29.39], [3.23, -8.94, 28.75], [5.28, -10.2, 48.79], [5.4, -12.59, 49.4], [4.14, -13.31, 47.35], [1.85, -12.17, 47.21], [5.62, -9.99, 45.16], [5.46, -12.55, 45.24], [4.17, -13.29, 43.18], [1.88, -12.16, 43.18], [5.66, -9.97, 41.14], [5.49, -12.52, 41.14], [4.17, -13.29, 39.1], [1.88, -12.16, 39.09], [5.66, -9.97, 37.05], [5.49, -12.52, 37.05], [4.17, -13.29, 35.01], [1.88, -12.16, 35.01], [5.62, -9.99, 33.04], [5.45, -12.55, 32.92], [4.12, -13.32, 30.86], [1.83, -12.19, 30.94], [5.26, -10.23, 29.4], [5.33, -12.62, 28.72], [7.41, -13.88, 48.79], [-0.99, -1.54, 49.4], [-2.24, -2.26, 47.35], [3.98, -15.86, 47.21], [7.75, -13.68, 45.16], [-0.92, -1.49, 45.24], [-2.21, -2.23, 43.18], [4.0, -15.84, 43.18], [7.79, -13.66, 41.14], [-0.89, -1.47, 41.14], [-2.21, -2.23, 39.1], [4.0, -15.84, 39.09], [7.79, -13.66, 37.05], [-0.89, -1.47, 37.05], [-2.21, -2.23, 35.01], [4.0, -15.84, 35.01], [7.75, -13.68, 33.04], [-0.93, -1.49, 32.92], [-2.26, -2.26, 30.87], [3.96, -15.87, 30.94], [7.37, -13.88, 29.4], [-1.04, -1.54, 28.74], [1.03, -2.83, 48.79], [1.14, -5.22, 49.4], [-0.11, -5.94, 47.35], [-2.4, -4.8, 47.21], [1.37, -2.62, 45.16], [1.2, -5.18, 45.24], [-0.08, -5.92, 43.18], [-2.38, -4.79, 43.18], [1.41, -2.6, 41.14], [1.24, -5.16, 41.14], [-0.08, -5.92, 39.1], [-2.38, -4.79, 39.09], [1.41, -2.6, 37.05], [1.24, -5.16, 37.05], [-0.08, -5.92, 35.01], [-2.38, -4.79, 35.01], [1.37, -2.62, 33.04], [1.2, -5.18, 32.93], [-0.13, -5.95, 30.88], [-2.42, -4.81, 30.94], [1.0, -2.82, 29.39], [1.12, -5.23, 28.77]], "largest_force_eV_per_A": 0.048}, "notes_on_the_results": {"warnings": ["Alone, the slab of RbTmO₂ has states deep in its gap, as a face that isn't fully reconstructed does. Its bare levels, the dipole and the work may therefore be far from a real surface's, and so may the line-up where the crystals hardly bond.", "In r²SCAN's narrower gaps the two crystals' bands overlap, so charge that passes between them may make the offsets too small."]}, "run_times": ["structure search with the learned potential PET-MAD and D3 (208 atoms): 267 s on 16 vCPUs (AMD EPYC).", "r²SCAN+rVV10 potentials and edges of a bulk crystal in our DFT code, 2 runs (2 to 4 atoms): 5 to 13 s each on 16 vCPUs (AMD EPYC, Intel Xeon).", "HSE06 band edges of a bulk crystal in our DFT code (4 atoms): 40 s on 16 vCPUs (AMD EPYC).", "HSE06 band edges of a bulk crystal in our DFT code (2 atoms): 7 s on 16 vCPUs (Intel Xeon).", "r²SCAN+rVV10 relaxation of a slab in our DFT code, 2 runs (88 to 208 atoms): 143 to 3,781 s each on 16 vCPUs (Intel Xeon).", "r²SCAN+rVV10 single point of a slab in our DFT code, 2 runs (88 to 208 atoms): 109 to 894 s each on 16 vCPUs (Intel Xeon).", "r²SCAN+rVV10 relaxation of a slab in our DFT code (120 atoms): 1,329 s on 16 vCPUs (AMD EPYC).", "r²SCAN+rVV10 single point of a slab in our DFT code (120 atoms): 350 s on 16 vCPUs (AMD EPYC)."]}